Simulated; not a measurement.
{"film": "amorphous In–Ga oxide (In:Ga = 1:5)", "defect": "an added N₂ molecule", "method": "Plane-wave PAW DFT in our DFT code, at the one k-point (¼, ¼, ¼) and at the film's own fixed lattice. r²SCAN found the structures, with the middle of a smooth cutoff at 330 eV in the searches and then at 540 eV. HSE06, DD-PBE0 and HISS are single points at those structures, at 510 eV. DD-PBE0 has 1/ε∞ = 0.298 of exact exchange, by the film's calculated ε∞, and HISS is a double range-separated hybrid. An even number of electrons was relaxed without spin, and then tested for a lower magnetic state in r²SCAN, but not in the hybrids. \"HSE06, relaxed\" is no single point, but has each structure converged again in HSE06. At each charge DFT relaxed starting structures about the site. Where a first round of those gave a form of the wanted sort, with an even number of electrons, a learned potential proposed more. The lowest form of that sort was taken, which needn't be the lowest in the cell. Where hops were searched, it then settled, step by step, into any lower minimum that it reaches with its charge kept, either over less than 0.2 eV or, if that minimum is no hop away, by a way no higher than its lowest hop. The film wasn't annealed about it. Only whole, neutral N₂ was searched. The first starts lay within about 3.5 Å of the chosen O, and were followed wherever they relaxed to. No dispersion correction was added, which would lower a molecule's energy in the film. Its turning and rattling are treated as harmonic vibrations, which is crude in a wide void. A hop moves the defect by over 1.5 Å, or changes which anions are bonded to each other. It keeps its charge all the way, and in r²SCAN has a barrier back of at least 0.15 eV. Ways on which the charge leaves for a band weren't aimed at, and don't count. A hop may only cross the void that it's in, and leaving that can take several times as much, so the lowest doesn't show how mobile it is. It starts beside its cell's widest void, so the barriers to leaving that are probably higher than those between narrower places. A hop's barrier is r²SCAN's highest saddle over the start, with no zero-point energy or correction for images. Where it has several, those within 0.1 eV of that one were tested too, and some lower ones, as where its prefactor is large. Its rate adds the waiting time over any of them that lengthens the wait by a quarter or more in some method. An untested one may still be the slowest. A rate is along that one way, and counts no time in any minimum but the start. A hop's end may fall further. A single hop may be undone, so these aren't the activation energies of diffusion. Rates are from harmonic transition-state theory with quantum modes and no thermal expansion, times Skodje and Truhlar's tunnelling factor for a parabolic barrier. A prefactor is one saddle's rate divided by exp(−barrier/kT), so it includes the zero-point energy, which the barrier leaves out. Every method's rate has r²SCAN's prefactor, in which any other mode within 15 cm⁻¹ of zero counts as 15. A hop is a site's lowest of its sort in r²SCAN, even where the defect would sooner ionise. A site has no value where none of that sort was converged, and may have none where its search suggests a lower one, so those that have one needn't be typical. Nor has it one in a method in which the hop is shallow, with a filled level at its start or a counted saddle over the conduction edge or within 0.3 eV of it. Of a site's hops that end with the same sort of bonds among anions, only the lowest counts, and none does where a lower way was left unjoined. Two sites that lead to one form and hop count once. Each quantity is over the sites that have it in all the methods shown, if there are at least four, and a method that lacks over a fifth of its sites isn't shown. Any groups are by the metals about the defect's anion at the start.", "film's_making": "The film is modelled by 8 cubic, periodic and stoichiometric cells of 180 atoms, with no surface and no hydrogen of their own. A learned potential cooled each from a melt, at 10 K/ps from 1,900 to 700 K, at no pressure. r²SCAN relaxed the cells to zero pressure, though a cube keeps a shear stress of about 1 GPa, and aged them: it put a vacancy (neutral, and +2) or a proton at each O, or a hydride beside each metal atom, relaxed, undid that and relaxed again, and kept any form that was over 0.04 eV lower with no O–O or metal–metal bond. A wider search can still find lower ones. A sputtered or ALD film isn't made so, and its structure may differ.", "known_errors": {"hops": "At 14 sites of seven such defects in two compositions, r²SCAN's search was repeated with about twice the starts and paths. Two, of F and Cl in an O's place, found lower starts and hadn't ended. Of the others' 14 lowest barriers, eight stayed within 0.05 eV, and six fell, by 3 to 23%, so a lower hop is often missed. Converged again in cells four times as large, in r²SCAN at the lower cutoff, 13 barriers moved by 0.06 eV (root mean square; 4% of their mean), and one of them by about 20%. Another, which moves 26 atoms, didn't converge there. At the same structures, 94 r²SCAN barriers, none of them O₂'s, differed in VASP by 0.05 eV (root mean square; 4% of their mean), and the oxide ion's by 9%. Against the RPA at the same structures, 131 barriers of F, Cl, N₂ and the oxide ion differed by 8% in r²SCAN, 4% in HSE06, 5% in DD-PBE0 and 14% in HISS (root mean squares, over their mean of 1.3 eV). These defects' prefactors weren't tested, and nor was the harmonic approximation."}, "lab_check": {"hops": "We know of no measured barrier or rate that is surely this defect's, so these values are unchecked."}, "density_g/cm³": 5.5, "sites": "8 in 8 cells, each an O that was chosen beside its cell's widest void", "sites_at_which_a_hop_was_found,_by_charge": {"0": 8}, "the barrier of the lowest hop found at charge 0 (N₂ moves to another place), in eV": {"sites": 8, "mean": {"r²SCAN": 1.95, "HSE06": 2.0, "DD-PBE0": 2.0, "HISS": 2.08, "HSE06, relaxed": 1.99}, "standard_deviation": {"r²SCAN": 0.71, "HSE06": 0.73, "DD-PBE0": 0.72, "HISS": 0.72, "HSE06, relaxed": 0.72}, "least": {"r²SCAN": 1.23, "HSE06": 1.23, "DD-PBE0": 1.24, "HISS": 1.31, "HSE06, relaxed": 1.24}, "most": {"r²SCAN": 3.2, "HSE06": 3.29, "DD-PBE0": 3.28, "HISS": 3.3, "HSE06, relaxed": 3.28}}, "log10 of the rate per second of the lowest hop found at charge 0 (N₂ moves to another place), at 100 °C": {"sites": 8, "mean": {"r²SCAN": -14.0, "HSE06": -14.6, "DD-PBE0": -14.8, "HISS": -15.7, "HSE06, relaxed": -14.6}, "standard_deviation": {"r²SCAN": 9.7, "HSE06": 9.9, "DD-PBE0": 9.8, "HISS": 9.8, "HSE06, relaxed": 9.8}}, "log10 of the rate per second of the lowest hop found at charge 0 (N₂ moves to another place), at 250 °C": {"sites": 8, "mean": {"r²SCAN": -6.4, "HSE06": -6.9, "DD-PBE0": -7.0, "HISS": -7.7, "HSE06, relaxed": -6.9}, "standard_deviation": {"r²SCAN": 6.9, "HSE06": 7.1, "DD-PBE0": 7.0, "HISS": 7.0, "HSE06, relaxed": 7.0}}, "log10 of the rate per second of the lowest hop found at charge 0 (N₂ moves to another place), at 400 °C": {"sites": 8, "mean": {"r²SCAN": -2.3, "HSE06": -2.6, "DD-PBE0": -2.7, "HISS": -3.2, "HSE06, relaxed": -2.6}, "standard_deviation": {"r²SCAN": 5.4, "HSE06": 5.5, "DD-PBE0": 5.5, "HISS": 5.4, "HSE06, relaxed": 5.5}}}